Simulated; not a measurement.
{"material": "P-31m InSiTe₃(0001) on R-3m NaHoS₂(0001)", "family": "junctions of semiconductors and insulators", "design": {"substrate": "NaHoS2", "film": "InSiTe3", "fit": 1}, "method": "One abrupt interface between two stoichiometric slabs in vacuum, at 0 K, with the film strained to the substrate. Indices are on the axes of each space group's standard setting. Each crystal was relaxed beforehand in r²SCAN+rVV10 in VASP. The learned potential PET-MAD ranked its faces and endings, and with D3 chose the arrangement, and but for magnetic metals and some other magnets set the film's thinning and inner displacements and each slab's far face, which DFT holds as they are. r²SCAN+rVV10 in our DFT code (PAW, 480 eV, dipole correction) relaxed up to 6 Å on each side of the interface, and the same atoms of each slab alone, for up to three pairs of endings. The values are those of the pair with the highest work of separation less the cost of its two cuts, which is the potential's less what the bare slabs gain in DFT. Band edges are those of the unstrained bulk crystals in HSE06, plus any spin–orbit shift from r²SCAN in VASP, lined up by the atoms' potentials in each slab's middle, and followed to the interface along any field there.", "check_against_measurements": {"summary": "The valence offsets were compared with published measurements on 103 pairs, whatever face was measured, and the conduction offsets on 40, many of them derived from measured gaps. They were 0.91 and 0.93 eV off (root mean square). Half of the valence offsets were within 0.38 eV, but 19 missed by over 1 eV, and the worst by 3.9 eV. Sorted afterwards, those with a face that is said to be made neutral by a partly filled plane, or with a warning of a field, did no better than predicting no change, and those with a gap of over 6 eV were about 1.2 eV off. The work and the dipole are unchecked. About a fifth of the library was added after this comparison: most of its magnets, ordered alloys and semimetals, every crystal of over 24 atoms, and those with Pr, Nd or a noble gas.", "properties": {"valence offset": {"bar": "missed, with a mean error in a change of 0.92 eV, against a bar of 0.35 and 1.76 for predicting no change", "least_change_taken_as_resolved": "0.95 eV"}, "conduction offset": {"bar": "missed, with a mean error in a change of 0.70 eV, against a bar of 0.35 and 1.42 for predicting no change", "least_change_taken_as_resolved": "0.95 eV"}}}, "known_limit": "Where our DFT code holds a lanthanide's 4f shell in the core, it uses pslibrary's PAW files with an added f projector. That projector was set by agreement with VASP, so a repeat in VASP isn't wholly independent.", "warnings": ["The 4f electrons of Ho are held in the core, as for a trivalent atom, by pslibrary's PAW files with an added f projector that was set by agreement with VASP.", "Nothing tests how far the two crystals would react in time, or whether this interface could be grown. Other faces, endings or oxygen contents can give very different values."], "caution": "Some of these results are doubtful; see the notes after them.", "substrate": {"formula": "NaHoS2", "space_group": "R-3m", "lattice_lengths_A": [3.932, 3.932, 19.651], "face": "(0001)", "cells_in_the_ending": 2, "outer_planes_before_relaxing": "Na, S₂ at 1.8 Å", "on_the_relaxed_bare_face": "each element's outermost atom lies at a depth of 0.0 Å for Na, 1.4 Å for S and 2.9 Å for Ho", "hse06_gap_eV": 3.11, "r2scan_rvv10_gap_without_spin_orbit_coupling_eV": 2.61, "spin_orbit_coupling_included": true, "bare_ionisation_energy_eV": 3.69, "bare_electron_affinity_eV": 0.58}, "film": {"formula": "InSiTe3", "space_group": "P-31m", "lattice_lengths_A": [7.08, 7.08, 7.206], "face": "(0001)", "cells_in_the_ending": 1, "outer_planes_before_relaxing": "Te₃, Si at 0.7 Å, In₂ at 1.9 Å", "on_the_relaxed_bare_face": "each element's outermost atom lies at a depth of 0.0 Å for Te, 0.8 Å for Si and 1.9 Å for In", "note": "The lattice lengths are the unstrained crystal's, and the bare levels the strained film's.", "hse06_gap_eV": 0.87, "r2scan_rvv10_gap_without_spin_orbit_coupling_eV": 0.67, "spin_orbit_coupling_included": true, "bare_ionisation_energy_eV": 5.28, "bare_electron_affinity_eV": 4.41}, "fit": "2 cells of InSiTe₃(0001) on 6 of NaHoS₂(0001), with [11-20] along [1-100], in 80.4 Å² and 152 atoms; the film is strained by −3.8% and −3.8% in the plane and +3.2% along its normal", "values": {"valence_offset_eV": -0.51, "conduction_offset_eV": -2.75, "work_of_separation_J_per_m2": 0.31, "shortest_distance_across_A": 3.29, "interface_dipole_eV": 1.08, "alignment": "staggered (type II), with the lower conduction edge in InSiTe₃ and the higher valence edge in NaHoS₂"}, "standard_errors": {"valence_offset_eV": 0.2, "conduction_offset_eV": 0.2, "interface_dipole_eV": 0.2}, "definitions": {"valence_offset_eV": "The film's valence edge less the substrate's.", "conduction_offset_eV": "The film's conduction edge less the substrate's.", "work_of_separation_J_per_m2": "The energy to part the interface into two relaxed slabs, with the film still strained.", "shortest_distance_across_A": "The shortest distance between an atom of the substrate and one of the film.", "interface_dipole_eV": "How far joining raises the film's levels against the substrate's, from where a common vacuum level puts them.", "standard_errors": "Rough allowances for tied endings, a field in a slab, charge in r²SCAN's bands or a semimetal's gap on the k-mesh. They aren't statistical, and leave out the method's own error."}, "search": ["the learned potential PET-MAD, with D3's dispersion, relaxed 32 placings, and has a work of separation of 0.48 J/m² for this one", "NaHoS₂(0001) is made neutral by a partly filled outer plane, and ends, before relaxing and in 2 cells of its face, in Na, S₂ at 1.8 Å", "InSiTe₃ ends, before relaxing and in one cell of its face, in Te₃, Si at 0.7 Å, In₂ at 1.9 Å", "the potential has no spin, and was given Y in place of Ho"], "other_endings": [], "bonding": "shortest distance across 3.29 Å (Te–Na, the film's atom first); contacts within 1.17 times their covalent radii and 0.7 Å of both atoms' shortest: Te–Na 11.2 per nm² at 3.29–3.47 Å", "structure": {"cell_A": [[-5.899, -3.406, 0.0], [5.899, -10.217, 0.0], [0.0, 0.0, 61.44]], "symbols": "Na S S Ho Ho S S Na Na S S Ho Ho S S Na Na S S Ho Ho S S Na Na S S Ho Ho S S Na Na S S Ho Ho S S Na Na S S Ho Ho S S Na Na S S Ho Ho S S Na Na S S Ho Ho S S Na Na S S Ho Ho S S Na Te Te Te Si In In Si Te Te Te Te Te Te Si In In Si Te Te Te Te Te Te Si In In Si Te Te Te Te Te Te Si In In Si Te Te Te Te Te Te Si In In Si Te Te Te Te Te Te Si In In Si Te Te Te Te Te Te Si In In Si Te Te Te Te Te Te Si In In Si Te Te Te", "substrate_atoms": 72, "positions_from_the_learned_potential_A": [[-0.03, -6.83, 6.97], [-1.96, -7.94, 8.38], [1.96, -7.95, 8.33], [1.98, -5.67, 9.85], [-0.02, -9.09, 9.91], [0.02, -6.8, 11.4], [3.91, -6.82, 11.4], [1.97, -7.95, 13.18], [-1.97, -7.95, 13.18], [0.0, -9.08, 14.95], [1.97, -5.68, 14.95], [3.93, -6.81, 16.46], [0.0, -6.81, 16.46], [1.97, -7.95, 17.96], [-1.97, -7.95, 17.96], [1.97, -5.68, 19.73], [0.0, -9.08, 19.73], [-0.02, -6.82, 21.47], [-1.95, -10.21, 21.47], [-1.98, -7.96, 23.04], [1.98, -7.94, 22.99], [1.96, -5.68, 24.49], [0.01, -9.07, 24.52], [0.03, -6.79, 25.99], [-1.99, -3.42, 6.97], [-3.93, -4.54, 8.38], [-0.01, -4.55, 8.33], [0.02, -2.26, 9.85], [-1.99, -5.69, 9.91], [-1.95, -3.39, 11.4], [1.94, -3.42, 11.4], [0.0, -4.54, 13.18], [-3.93, -4.54, 13.18], [-1.97, -5.68, 14.95], [0.0, -2.27, 14.95], [1.97, -3.41, 16.46], [-1.97, -3.41, 16.46], [-0.0, -4.54, 17.96], [-3.93, -4.54, 17.96], [0.0, -2.27, 19.73], [-1.97, -5.68, 19.73], [-1.99, -3.41, 21.47], [-3.91, -6.8, 21.47], [-3.95, -4.55, 23.05], [0.02, -4.53, 22.99], [-0.01, -2.28, 24.49], [-1.95, -5.67, 24.52], [-1.94, -3.4, 26.03], [1.94, -10.23, 6.97], [0.0, -11.35, 8.38], [3.92, -11.36, 8.33], [3.95, -9.07, 9.85], [1.94, -12.5, 9.91], [1.99, -10.2, 11.4], [5.88, -10.23, 11.4], [3.93, -11.35, 13.18], [0.0, -11.35, 13.18], [-3.93, -2.27, 14.95], [3.93, -9.08, 14.95], [5.9, -10.22, 16.46], [1.97, -10.22, 16.46], [3.93, -11.35, 17.96], [-0.0, -11.35, 17.96], [3.93, -9.08, 19.73], [-3.93, -2.27, 19.73], [1.95, -10.23, 21.47], [-5.88, -3.4, 21.47], [-0.02, -11.37, 23.05], [-1.95, -1.13, 23.0], [3.92, -9.08, 24.5], [-3.92, -2.26, 24.53], [1.99, -10.2, 26.03], [-0.03, -2.39, 54.47], [-2.07, -5.67, 54.47], [-3.9, -2.27, 54.47], [-0.03, -6.85, 53.67], [-1.99, -3.44, 52.52], [1.94, -3.44, 52.51], [-0.03, -6.84, 51.37], [-0.03, -4.5, 50.57], [-3.9, -4.61, 50.57], [-2.06, -1.21, 50.57], [-0.03, -2.38, 47.05], [-2.06, -5.67, 47.05], [-3.9, -2.27, 47.05], [-0.03, -6.85, 46.25], [-1.99, -3.44, 45.09], [1.94, -3.44, 45.09], [-0.03, -6.84, 43.94], [-0.03, -4.5, 43.13], [-3.9, -4.61, 43.13], [-2.06, -1.21, 43.13], [-0.03, -2.38, 39.62], [-2.06, -5.67, 39.61], [-3.9, -2.27, 39.61], [-0.03, -6.85, 38.81], [-1.99, -3.44, 37.66], [1.94, -3.44, 37.65], [-0.03, -6.84, 36.5], [-0.03, -4.5, 35.7], [-3.9, -4.61, 35.7], [-2.06, -1.21, 35.69], [-0.05, -2.37, 32.26], [-2.07, -5.66, 32.34], [-3.93, -2.28, 32.28], [-0.04, -6.84, 31.56], [-2.04, -3.46, 30.35], [1.97, -3.42, 30.39], [-0.07, -6.86, 29.28], [-0.01, -4.52, 28.45], [-3.92, -4.65, 28.36], [-2.06, -1.2, 28.41], [-0.03, -9.2, 54.47], [3.83, -9.08, 54.47], [2.0, -5.67, 54.47], [-0.03, -0.04, 53.67], [3.91, -6.85, 52.52], [1.94, -10.25, 52.51], [-0.03, -0.03, 51.37], [-0.03, -11.31, 50.57], [2.0, -8.02, 50.57], [-2.06, -8.02, 50.57], [-0.03, -9.19, 47.05], [3.84, -9.08, 47.05], [2.0, -5.67, 47.05], [-0.03, -0.03, 46.25], [3.9, -6.84, 45.09], [1.94, -10.25, 45.09], [-0.03, -0.03, 43.94], [-0.03, -11.31, 43.13], [2.0, -8.02, 43.13], [-2.06, -8.02, 43.13], [-0.03, -9.19, 39.62], [3.84, -9.08, 39.61], [2.0, -5.67, 39.61], [-0.03, -0.03, 38.81], [3.9, -6.84, 37.66], [1.94, -10.25, 37.65], [-0.03, -0.03, 36.5], [-0.03, -11.31, 35.7], [2.0, -8.02, 35.7], [-2.06, -8.02, 35.69], [-0.02, -9.19, 32.35], [3.83, -9.09, 32.26], [2.0, -5.67, 32.32], [-0.04, -0.03, 31.44], [3.92, -6.82, 30.4], [1.89, -10.26, 30.35], [-0.02, -0.02, 29.14], [-0.07, -11.29, 28.36], [1.99, -7.98, 28.44], [-2.08, -8.03, 28.4]], "relaxed_positions_A": [[-0.03, -6.83, 6.97], [-1.96, -7.94, 8.38], [1.96, -7.95, 8.33], [1.98, -5.67, 9.85], [-0.02, -9.09, 9.91], [0.02, -6.8, 11.4], [3.91, -6.82, 11.4], [1.97, -7.95, 13.18], [-1.97, -7.95, 13.18], [0.0, -9.08, 14.95], [1.97, -5.68, 14.95], [3.93, -6.81, 16.46], [0.0, -6.81, 16.46], [1.97, -7.95, 17.96], [-1.97, -7.95, 17.96], [1.97, -5.68, 19.73], [0.0, -9.08, 19.73], [-0.01, -6.82, 21.51], [-1.95, -10.21, 21.51], [-1.98, -7.96, 23.04], [1.99, -7.94, 23.0], [1.97, -5.67, 24.5], [0.0, -9.08, 24.53], [0.03, -6.8, 25.91], [-1.99, -3.42, 6.97], [-3.93, -4.54, 8.38], [-0.01, -4.55, 8.33], [0.02, -2.26, 9.85], [-1.99, -5.69, 9.91], [-1.95, -3.39, 11.4], [1.94, -3.42, 11.4], [0.0, -4.54, 13.18], [-3.93, -4.54, 13.18], [-1.97, -5.68, 14.95], [0.0, -2.27, 14.95], [1.97, -3.41, 16.46], [-1.97, -3.41, 16.46], [0.0, -4.54, 17.96], [-3.93, -4.54, 17.96], [0.0, -2.27, 19.73], [-1.97, -5.68, 19.73], [-1.98, -3.41, 21.51], [-3.92, -6.8, 21.51], [-3.95, -4.55, 23.04], [0.02, -4.53, 23.0], [0.0, -2.27, 24.51], [-1.96, -5.68, 24.53], [-1.94, -3.4, 25.94], [1.94, -10.23, 6.97], [0.0, -11.35, 8.38], [3.92, -11.36, 8.33], [3.95, -9.07, 9.85], [1.94, -12.5, 9.91], [1.99, -10.2, 11.4], [5.88, -10.23, 11.4], [3.93, -11.35, 13.18], [0.0, -11.35, 13.18], [-3.93, -2.27, 14.95], [3.93, -9.08, 14.95], [5.9, -10.22, 16.46], [1.97, -10.22, 16.46], [3.93, -11.35, 17.96], [0.0, -11.35, 17.96], [3.93, -9.08, 19.73], [-3.93, -2.27, 19.73], [1.96, -10.22, 21.52], [-5.88, -3.4, 21.51], [-0.02, -11.36, 23.04], [-1.94, -1.12, 23.01], [3.94, -9.08, 24.51], [-3.93, -2.27, 24.54], [1.99, -10.2, 25.94], [-0.04, -2.39, 54.53], [-2.08, -5.68, 54.53], [-3.91, -2.27, 54.53], [-0.05, -6.85, 53.73], [-2.0, -3.44, 52.58], [1.93, -3.44, 52.57], [-0.04, -6.85, 51.43], [-0.04, -4.5, 50.63], [-3.91, -4.61, 50.63], [-2.07, -1.21, 50.63], [-0.04, -2.38, 47.11], [-2.07, -5.67, 47.11], [-3.91, -2.27, 47.11], [-0.04, -6.85, 46.31], [-2.01, -3.44, 45.15], [1.92, -3.44, 45.15], [-0.04, -6.85, 44.0], [-0.04, -4.5, 43.19], [-3.91, -4.61, 43.19], [-2.07, -1.21, 43.19], [-0.04, -2.38, 39.68], [-2.07, -5.67, 39.67], [-3.91, -2.27, 39.67], [-0.04, -6.85, 38.87], [-2.01, -3.44, 37.72], [1.92, -3.44, 37.71], [-0.04, -6.85, 36.56], [-0.04, -4.5, 35.76], [-3.91, -4.61, 35.76], [-2.07, -1.21, 35.75], [-0.06, -2.38, 32.23], [-2.08, -5.66, 32.33], [-3.92, -2.27, 32.26], [-0.04, -6.84, 31.56], [-2.05, -3.47, 30.31], [1.96, -3.43, 30.36], [-0.07, -6.86, 29.25], [-0.02, -4.51, 28.42], [-3.91, -4.66, 28.32], [-2.07, -1.2, 28.38], [-0.04, -9.2, 54.53], [3.82, -9.08, 54.53], [1.99, -5.68, 54.53], [-0.05, -0.04, 53.73], [3.89, -6.85, 52.58], [1.93, -10.25, 52.57], [-0.04, -0.03, 51.43], [-0.04, -11.31, 50.63], [1.99, -8.02, 50.63], [-2.07, -8.02, 50.63], [-0.04, -9.19, 47.11], [3.83, -9.08, 47.11], [1.99, -5.67, 47.11], [-0.04, -0.04, 46.31], [3.89, -6.85, 45.15], [1.92, -10.26, 45.15], [-0.04, -0.03, 44.0], [-0.04, -11.31, 43.19], [1.99, -8.02, 43.19], [-2.07, -8.02, 43.19], [-0.04, -9.19, 39.68], [3.83, -9.08, 39.67], [1.99, -5.67, 39.67], [-0.04, -0.04, 38.87], [3.89, -6.85, 37.72], [1.92, -10.26, 37.71], [-0.04, -0.03, 36.56], [-0.04, -11.31, 35.76], [1.99, -8.02, 35.76], [-2.07, -8.02, 35.75], [-0.03, -9.2, 32.33], [3.82, -9.09, 32.23], [2.0, -5.66, 32.31], [-0.05, -0.04, 31.42], [3.92, -6.82, 30.36], [1.88, -10.27, 30.32], [-0.02, -0.02, 29.1], [-0.08, -11.29, 28.32], [1.99, -7.99, 28.42], [-2.08, -8.02, 28.37]], "largest_force_eV_per_A": 0.011}, "notes_on_the_results": {"warnings": ["NaHoS₂'s bare levels, and so the dipole, are those of its partly filled plane, and may be far from a real surface's. So may the line-up, where the crystals hardly bond.", "In r²SCAN's narrower gaps the two crystals' bands overlap, so charge that passes between them may make the offsets too small."]}, "run_times": ["structure search with the learned potential PET-MAD and D3 (152 atoms): 271 s on 16 vCPUs (AMD EPYC).", "r²SCAN+rVV10 potentials and edges of a bulk crystal in our DFT code, 2 runs (4 to 10 atoms): 4 to 5 s each on 16 vCPUs (AMD EPYC).", "HSE06 band edges of a bulk crystal in our DFT code (4 atoms): 23 s on 16 vCPUs (Intel Xeon).", "HSE06 band edges of a bulk crystal in our DFT code (10 atoms): 15 s on 16 vCPUs (AMD EPYC).", "r²SCAN+rVV10 relaxation of a slab in our DFT code, 3 runs (72 to 152 atoms): 107 to 1,114 s each on 16 vCPUs (Intel Xeon).", "r²SCAN+rVV10 single point of a slab in our DFT code, 3 runs (72 to 152 atoms): 37 to 310 s each on 16 vCPUs (Intel Xeon)."]}